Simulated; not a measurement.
{"material": "P6₃/m Ba₄Ta₂O₉(0001) on F-43m GaN(111)A", "family": "junctions of semiconductors and insulators", "design": {"substrate": "GaN F-43m", "film": "Ba4Ta2O9", "fit": 1}, "method": "One abrupt interface between two stoichiometric slabs in vacuum, at 0 K, with the film strained to the substrate. Indices are on the axes of each space group's standard setting. Each crystal was relaxed beforehand in r²SCAN+rVV10 in VASP. The learned potential PET-MAD ranked its faces and endings, and with D3 chose the arrangement, and but for magnetic metals and some other magnets set the film's thinning and inner displacements and each slab's far face, which DFT holds as they are. r²SCAN+rVV10 in our DFT code (PAW, 480 eV, dipole correction) relaxed up to 6 Å on each side of the interface, and the same atoms of each slab alone, for up to three pairs of endings. The values are those of the pair with the highest work of separation less the cost of its two cuts, which is the potential's less what the bare slabs gain in DFT. Band edges are those of the unstrained bulk crystals in HSE06, plus any spin–orbit shift from r²SCAN in VASP, lined up by the atoms' potentials in each slab's middle, and followed to the interface along any field there.", "check_against_measurements": {"summary": "The valence offsets were compared with published measurements on 103 pairs, whatever face was measured, and the conduction offsets on 40, many of them derived from measured gaps. They were 0.91 and 0.93 eV off (root mean square). Half of the valence offsets were within 0.38 eV, but 19 missed by over 1 eV, and the worst by 3.9 eV. Sorted afterwards, those with a face that is said to be made neutral by a partly filled plane, or with a warning of a field, did no better than predicting no change, and those with a gap of over 6 eV were about 1.2 eV off. The work and the dipole are unchecked. About a fifth of the library was added after this comparison: most of its magnets, ordered alloys and semimetals, every crystal of over 24 atoms, and those with Pr, Nd or a noble gas.", "properties": {"valence offset": {"bar": "missed, with a mean error in a change of 0.92 eV, against a bar of 0.35 and 1.76 for predicting no change", "least_change_taken_as_resolved": "0.95 eV"}, "conduction offset": {"bar": "missed, with a mean error in a change of 0.70 eV, against a bar of 0.35 and 1.42 for predicting no change", "least_change_taken_as_resolved": "0.95 eV"}}}, "known_limit": "Our DFT code often warns that a k-mesh, which is shifted off Γ, lacks the crystal's symmetry. For 107 bulk crystals with that warning, the HSE06 gaps were within 0.1 eV of VASP's. Its effect on the slabs is untested.", "warnings": ["Only those faces of Ba₄Ta₂O₉ that have small cells were tried, so it may have one of lower energy.", "Nothing tests how far the two crystals would react in time, or whether this interface could be grown. Other faces, endings or oxygen contents can give very different values."], "caution": "Some of these results are doubtful; see the notes after them.", "substrate": {"formula": "GaN", "space_group": "F-43m", "lattice_lengths_A": [4.497, 4.497, 4.497], "face": "(111)A", "cells_in_the_ending": 4, "outer_planes_before_relaxing": "Ga₃, N₄ at 0.6 Å, Ga₄ at 2.6 Å", "on_the_relaxed_bare_face": "each element's outermost atom lies at a depth of 0.0 Å for Ga and 0.3 Å for N", "hse06_gap_eV": 3.0, "r2scan_rvv10_gap_without_spin_orbit_coupling_eV": 2.14, "spin_orbit_coupling_included": true, "bare_ionisation_energy_eV": 5.45, "bare_electron_affinity_eV": 2.44}, "film": {"formula": "Ba4Ta2O9", "space_group": "P6_3/m", "lattice_lengths_A": [6.069, 6.069, 16.417], "face": "(0001)", "cells_in_the_ending": 2, "outer_planes_before_relaxing": "Ba, O₆ at 1.8 Å, Ba₂ at 2.2 Å, Ta₂ at 2.6 Å", "on_the_relaxed_bare_face": "each element's outermost atom lies at a depth of 0.0 Å for Ba, 1.2 Å for O and 2.1 Å for Ta", "note": "The lattice lengths are the unstrained crystal's, and the bare levels the strained film's.", "hse06_gap_eV": 5.6, "r2scan_rvv10_gap_without_spin_orbit_coupling_eV": 4.56, "spin_orbit_coupling_included": true, "bare_ionisation_energy_eV": 4.73, "bare_electron_affinity_eV": -0.87}, "fit": "2 cells of Ba₄Ta₂O₉(0001) on 8 of GaN(111)A, with [11-20] along [10-1], in 70.0 Å² and 234 atoms; the film is strained by +4.8% and +4.8% in the plane and −5.4% along its normal", "values": {"valence_offset_eV": -2.82, "conduction_offset_eV": -0.23, "work_of_separation_J_per_m2": 1.34, "shortest_distance_across_A": 2.06, "interface_dipole_eV": -3.54, "alignment": "staggered (type II), with the lower conduction edge in Ba₄Ta₂O₉ and the higher valence edge in GaN"}, "standard_errors": {"valence_offset_eV": 0.1, "conduction_offset_eV": 0.1, "interface_dipole_eV": 0.1}, "definitions": {"valence_offset_eV": "The film's valence edge less the substrate's.", "conduction_offset_eV": "The film's conduction edge less the substrate's.", "work_of_separation_J_per_m2": "The energy to part the interface into two relaxed slabs, with the film still strained.", "shortest_distance_across_A": "The shortest distance between an atom of the substrate and one of the film.", "interface_dipole_eV": "How far joining raises the film's levels against the substrate's, from where a common vacuum level puts them.", "standard_errors": "Rough allowances for tied endings, a field in a slab, charge in r²SCAN's bands or a semimetal's gap on the k-mesh. They aren't statistical, and leave out the method's own error."}, "search": ["the learned potential PET-MAD, with D3's dispersion, relaxed 32 placings of 2 pairs of endings, and has a work of separation of 1.38 J/m² for this one", "GaN(111)A is made neutral by a partly filled outer plane, and ends, before relaxing and in 4 cells of its face, in Ga₃, N₄ at 0.6 Å, Ga₄ at 2.6 Å", "Ba₄Ta₂O₉(0001) is made neutral by a partly filled outer plane, and ends, before relaxing and in 2 cells of its face, in Ba, O₆ at 1.8 Å, Ba₂ at 2.2 Å, Ta₂ at 2.6 Å"], "other_endings": ["in the same DFT with GaN ending in N, Ga₄ at 1.9 Å, N₄ at 2.6 Å, which ranks 0.35 J/m² behind: valence offset +1.33 eV, conduction offset +3.93 eV, dipole −1.54 eV and work of separation 0.60 J/m², with a bare ionisation energy of 7.60 eV for GaN and Ba–N nearest across (its joined cell's furthest atom, of N, moved 2.02 Å; less sure, for a field in a slab, states deep in a bare slab's gap, a rearranged joined cell and a rearranged bare slab)"], "bonding": "shortest distance across 2.06 Å (O–Ga, the film's atom first); contacts within 1.17 times their covalent radii and 0.7 Å of both atoms' shortest: O–Ga 5.7 per nm² at 2.06–2.10 Å, Ba–N 4.3 per nm² at 2.49–2.60 Å, Ba–Ga 2.9 per nm² at 3.35–3.53 Å", "structure": {"cell_A": [[6.359, 0.0, 0.0], [0.0, 11.014, 0.0], [0.0, 0.0, 60.48]], "symbols": "Ga N N N N Ga Ga Ga Ga N N N N Ga Ga Ga Ga N N N N Ga Ga Ga Ga N N N N Ga Ga Ga Ga N N N N Ga Ga Ga Ga N N N N Ga Ga Ga Ga N N N N Ga Ga Ga Ga N N N N Ga Ga Ga Ga N N N N Ga Ga Ga Ga N N N N Ga Ga Ga Ga N N N N Ga Ga Ga Ga N N N N Ga Ga Ga Ga N N N N Ga Ga Ga Ga N N N N Ga Ga Ga Ga N N N N Ga Ga Ga Ga N N N N Ga Ga Ga Ga N N N N Ga Ga Ga Ga N N N N Ga Ga Ga Ba O O O O O O Ba Ba Ta Ta Ba O O O Ba O O O Ta Ta Ba Ba O O O O O O Ba Ba O O O O O O Ba Ba Ta Ta Ba O O O Ba O O O Ta Ta Ba Ba O O O O O O Ba Ba O O O O O O Ba Ba Ta Ta Ba O O O Ba O O O Ta Ta Ba Ba O O O O O O Ba", "substrate_atoms": 144, "positions_from_the_learned_potential_A": [[4.8, 2.76, 6.73], [4.77, 2.75, 8.66], [0.0, 11.01, 8.78], [1.59, 2.75, 8.79], [3.18, 11.01, 8.78], [0.03, 3.69, 9.25], [1.59, 0.92, 9.19], [3.16, 3.69, 9.25], [4.77, 0.88, 9.25], [6.35, 3.67, 11.26], [1.59, 0.92, 11.26], [3.19, 3.67, 11.26], [4.77, 0.92, 11.26], [1.59, 4.59, 11.86], [3.18, 1.83, 11.86], [4.77, 4.6, 11.86], [0.01, 1.83, 11.86], [1.59, 4.59, 13.83], [3.18, 1.84, 13.83], [4.77, 4.59, 13.83], [6.36, 1.84, 13.83], [0.0, 0.0, 14.47], [4.77, 2.75, 14.47], [3.18, 0.0, 14.47], [1.59, 2.75, 14.47], [0.0, 0.0, 16.42], [4.77, 2.75, 16.42], [3.18, 0.0, 16.42], [1.59, 2.75, 16.42], [1.59, 0.92, 17.07], [6.36, 3.67, 17.07], [4.77, 0.92, 17.07], [3.18, 3.67, 17.07], [1.59, 0.92, 19.02], [6.36, 3.67, 19.02], [4.77, 0.92, 19.02], [3.18, 3.67, 19.02], [3.18, 1.84, 19.67], [1.59, 4.59, 19.67], [0.0, 1.84, 19.67], [4.77, 4.59, 19.67], [3.18, 1.84, 21.61], [1.59, 4.59, 21.61], [0.0, 1.84, 21.61], [4.77, 4.59, 21.61], [4.77, 2.75, 22.26], [0.0, 0.0, 22.26], [1.59, 2.75, 22.26], [3.18, 0.0, 22.26], [4.77, 2.75, 24.21], [0.0, 0.0, 24.21], [1.59, 2.75, 24.21], [3.18, 0.0, 24.21], [0.0, 3.67, 24.86], [1.59, 0.92, 24.86], [3.18, 3.67, 24.86], [4.77, 0.92, 24.86], [0.01, 3.67, 26.79], [1.58, 0.9, 26.79], [3.17, 3.69, 26.81], [4.77, 0.92, 26.78], [1.59, 4.62, 27.47], [3.18, 1.84, 27.34], [4.76, 4.56, 27.52], [6.36, 1.81, 27.46], [1.57, 4.61, 29.47], [3.15, 1.83, 29.32], [4.8, 4.45, 29.46], [0.03, 1.8, 29.36], [4.81, 2.57, 29.92], [3.07, 10.99, 29.65], [1.54, 2.76, 29.64], [1.62, 8.27, 6.73], [1.59, 8.26, 8.66], [3.18, 5.51, 8.78], [4.77, 8.26, 8.79], [6.36, 5.51, 8.78], [3.21, 9.19, 9.25], [4.77, 6.42, 9.19], [6.33, 9.19, 9.25], [1.59, 6.39, 9.25], [3.18, 9.17, 11.26], [4.77, 6.42, 11.26], [0.01, 9.17, 11.26], [1.59, 6.43, 11.26], [4.77, 10.1, 11.86], [6.36, 7.34, 11.86], [1.59, 10.1, 11.86], [3.19, 7.34, 11.86], [4.77, 10.1, 13.83], [6.36, 7.34, 13.83], [1.59, 10.1, 13.83], [3.18, 7.34, 13.83], [3.18, 5.51, 14.47], [1.59, 8.26, 14.47], [6.36, 5.51, 14.47], [4.77, 8.26, 14.47], [3.18, 5.51, 16.42], [1.59, 8.26, 16.42], [6.36, 5.51, 16.42], [4.77, 8.26, 16.42], [4.77, 6.42, 17.07], [3.18, 9.18, 17.07], [1.59, 6.42, 17.07], [6.36, 9.18, 17.07], [4.77, 6.42, 19.02], [3.18, 9.18, 19.02], [1.59, 6.42, 19.02], [6.36, 9.18, 19.02], [0.0, 7.34, 19.67], [4.77, 10.1, 19.67], [3.18, 7.34, 19.67], [1.59, 10.1, 19.67], [0.0, 7.34, 21.61], [4.77, 10.1, 21.61], [3.18, 7.34, 21.61], [1.59, 10.1, 21.61], [1.59, 8.26, 22.26], [3.18, 5.51, 22.26], [4.77, 8.26, 22.26], [6.36, 5.51, 22.26], [1.59, 8.26, 24.21], [3.18, 5.51, 24.21], [4.77, 8.26, 24.21], [6.36, 5.51, 24.21], [3.18, 9.18, 24.86], [4.77, 6.42, 24.86], [0.0, 9.18, 24.86], [1.59, 6.42, 24.86], [3.17, 9.19, 26.78], [4.77, 6.39, 26.81], [6.33, 9.18, 26.8], [1.61, 6.44, 26.81], [4.77, 10.11, 27.48], [6.35, 7.33, 27.39], [1.55, 10.08, 27.48], [3.21, 7.36, 27.48], [4.72, 10.19, 29.42], [0.0, 7.33, 29.34], [1.52, 10.05, 29.44], [3.26, 7.47, 29.39], [1.61, 8.24, 29.87], [6.31, 5.49, 29.9], [4.86, 8.41, 29.89], [0.23, 0.04, 53.75], [5.1, 1.52, 52.51], [2.3, 0.46, 52.52], [2.74, 3.38, 52.4], [1.87, 7.04, 52.38], [5.4, 6.17, 52.38], [6.05, 9.1, 52.45], [3.4, 9.08, 51.87], [0.18, 3.84, 52.01], [3.38, 1.83, 51.62], [0.21, 7.4, 51.62], [0.21, 11.0, 49.98], [1.89, 2.15, 50.13], [3.83, 0.3, 50.12], [4.47, 2.92, 50.17], [3.39, 5.54, 50.47], [5.05, 7.81, 50.11], [0.61, 5.87, 50.15], [1.31, 8.51, 50.09], [3.39, 1.82, 48.64], [0.21, 7.33, 48.64], [3.39, 9.17, 48.18], [0.21, 3.66, 48.18], [2.86, 3.44, 47.79], [5.08, 1.46, 47.82], [2.23, 0.57, 47.81], [6.04, 8.94, 47.79], [1.9, 6.97, 47.82], [5.41, 6.07, 47.81], [0.21, 11.0, 46.23], [3.39, 5.49, 46.23], [3.92, 7.56, 44.68], [1.7, 9.52, 44.65], [4.55, 10.43, 44.66], [0.74, 2.05, 44.68], [4.88, 4.02, 44.65], [1.37, 4.92, 44.66], [3.38, 1.83, 44.28], [0.2, 7.33, 44.28], [3.38, 9.17, 43.83], [0.2, 3.66, 43.83], [0.2, 11.0, 42.35], [4.9, 8.76, 42.35], [2.99, 10.68, 42.35], [2.29, 8.06, 42.35], [3.38, 5.49, 42.35], [1.72, 3.25, 42.35], [6.17, 5.17, 42.35], [5.47, 2.55, 42.35], [3.39, 9.17, 40.88], [0.21, 3.66, 40.88], [3.38, 1.82, 40.41], [0.21, 7.33, 40.41], [1.7, 9.52, 40.05], [4.55, 10.43, 40.05], [3.92, 7.55, 40.03], [4.88, 4.01, 40.05], [1.37, 4.92, 40.05], [0.74, 2.04, 40.03], [0.21, 11.0, 38.47], [3.39, 5.49, 38.47], [5.08, 1.46, 36.88], [2.23, 0.56, 36.89], [2.86, 3.43, 36.91], [1.9, 6.96, 36.88], [5.4, 6.07, 36.89], [6.04, 8.94, 36.91], [3.39, 9.16, 36.51], [0.21, 3.66, 36.51], [3.38, 1.82, 36.09], [0.19, 7.33, 36.02], [0.21, 0.14, 34.63], [1.79, 2.29, 34.78], [3.8, 0.46, 34.49], [4.49, 2.97, 34.62], [3.3, 5.41, 34.83], [4.98, 7.64, 34.51], [0.64, 5.94, 34.46], [1.1, 8.54, 34.44], [3.23, 2.04, 33.15], [0.04, 7.35, 32.98], [3.13, 9.55, 32.72], [0.14, 3.48, 32.81], [2.64, 3.78, 32.74], [4.62, 1.98, 31.86], [1.91, 0.91, 32.46], [5.19, 8.36, 31.9], [1.55, 7.78, 31.87], [6.02, 5.78, 31.93], [3.29, 5.66, 31.13]], "relaxed_positions_A": [[4.8, 2.76, 6.73], [4.77, 2.75, 8.66], [0.0, 11.01, 8.78], [1.59, 2.75, 8.79], [3.18, 11.01, 8.78], [0.03, 3.69, 9.25], [1.59, 0.92, 9.19], [3.16, 3.69, 9.25], [4.77, 0.88, 9.25], [6.35, 3.67, 11.26], [1.59, 0.92, 11.26], [3.19, 3.67, 11.26], [4.77, 0.92, 11.26], [1.59, 4.59, 11.86], [3.18, 1.83, 11.86], [4.77, 4.6, 11.86], [0.01, 1.83, 11.86], [1.59, 4.59, 13.83], [3.18, 1.84, 13.83], [4.77, 4.59, 13.83], [6.36, 1.84, 13.83], [0.0, 0.0, 14.47], [4.77, 2.75, 14.47], [3.18, 0.0, 14.47], [1.59, 2.75, 14.47], [0.0, 0.0, 16.42], [4.77, 2.75, 16.42], [3.18, 0.0, 16.42], [1.59, 2.75, 16.42], [1.59, 0.92, 17.07], [6.36, 3.67, 17.07], [4.77, 0.92, 17.07], [3.18, 3.67, 17.07], [1.59, 0.92, 19.02], [6.36, 3.67, 19.02], [4.77, 0.92, 19.02], [3.18, 3.67, 19.02], [3.18, 1.84, 19.67], [1.59, 4.59, 19.67], [0.0, 1.84, 19.67], [4.77, 4.59, 19.67], [3.18, 1.84, 21.61], [1.59, 4.59, 21.61], [0.0, 1.84, 21.61], [4.77, 4.59, 21.61], [4.77, 2.75, 22.26], [0.0, 0.0, 22.26], [1.59, 2.75, 22.26], [3.18, 0.0, 22.26], [4.77, 2.75, 24.21], [0.0, 0.0, 24.21], [1.59, 2.75, 24.21], [3.18, 0.0, 24.21], [0.0, 3.67, 24.86], [1.59, 0.92, 24.86], [3.18, 3.67, 24.86], [4.77, 0.92, 24.86], [0.01, 3.68, 26.8], [1.59, 0.9, 26.8], [3.17, 3.69, 26.81], [4.78, 0.92, 26.79], [1.6, 4.62, 27.47], [3.18, 1.84, 27.34], [4.77, 4.56, 27.51], [6.36, 1.81, 27.46], [1.58, 4.61, 29.48], [3.16, 1.83, 29.32], [4.8, 4.45, 29.47], [0.04, 1.78, 29.39], [4.82, 2.57, 29.9], [3.09, 10.99, 29.64], [1.55, 2.75, 29.65], [1.62, 8.27, 6.73], [1.59, 8.26, 8.66], [3.18, 5.51, 8.78], [4.77, 8.26, 8.79], [6.36, 5.51, 8.78], [3.21, 9.19, 9.25], [4.77, 6.42, 9.19], [6.33, 9.19, 9.25], [1.59, 6.39, 9.25], [3.18, 9.17, 11.26], [4.77, 6.42, 11.26], [0.01, 9.17, 11.26], [1.59, 6.43, 11.26], [4.77, 10.1, 11.86], [6.36, 7.34, 11.86], [1.59, 10.1, 11.86], [3.19, 7.34, 11.86], [4.77, 10.1, 13.83], [6.36, 7.34, 13.83], [1.59, 10.1, 13.83], [3.18, 7.34, 13.83], [3.18, 5.51, 14.47], [1.59, 8.26, 14.47], [6.36, 5.51, 14.47], [4.77, 8.26, 14.47], [3.18, 5.51, 16.42], [1.59, 8.26, 16.42], [6.36, 5.51, 16.42], [4.77, 8.26, 16.42], [4.77, 6.42, 17.07], [3.18, 9.18, 17.07], [1.59, 6.42, 17.07], [6.36, 9.18, 17.07], [4.77, 6.42, 19.02], [3.18, 9.18, 19.02], [1.59, 6.42, 19.02], [6.36, 9.18, 19.02], [0.0, 7.34, 19.67], [4.77, 10.1, 19.67], [3.18, 7.34, 19.67], [1.59, 10.1, 19.67], [0.0, 7.34, 21.61], [4.77, 10.1, 21.61], [3.18, 7.34, 21.61], [1.59, 10.1, 21.61], [1.59, 8.26, 22.26], [3.18, 5.51, 22.26], [4.77, 8.26, 22.26], [6.36, 5.51, 22.26], [1.59, 8.26, 24.21], [3.18, 5.51, 24.21], [4.77, 8.26, 24.21], [6.36, 5.51, 24.21], [3.18, 9.18, 24.86], [4.77, 6.42, 24.86], [0.0, 9.18, 24.86], [1.59, 6.42, 24.86], [3.17, 9.19, 26.79], [4.77, 6.39, 26.82], [6.34, 9.18, 26.81], [1.61, 6.44, 26.82], [4.77, 10.11, 27.49], [6.35, 7.33, 27.39], [1.55, 10.08, 27.49], [3.21, 7.36, 27.48], [4.74, 10.19, 29.44], [0.0, 7.32, 29.35], [1.52, 10.06, 29.46], [3.26, 7.45, 29.4], [1.61, 8.25, 29.86], [6.32, 5.48, 29.89], [4.85, 8.39, 29.89], [0.24, 0.04, 53.75], [5.11, 1.52, 52.52], [2.3, 0.46, 52.52], [2.75, 3.38, 52.41], [1.88, 7.04, 52.38], [5.4, 6.17, 52.39], [6.06, 9.1, 52.46], [3.41, 9.08, 51.88], [0.19, 3.84, 52.01], [3.39, 1.83, 51.63], [0.22, 7.4, 51.62], [0.21, 10.99, 49.99], [1.9, 2.15, 50.13], [3.84, 0.3, 50.13], [4.48, 2.92, 50.17], [3.4, 5.54, 50.47], [5.06, 7.81, 50.11], [0.61, 5.87, 50.15], [1.32, 8.51, 50.09], [3.4, 1.82, 48.65], [0.22, 7.33, 48.65], [3.4, 9.17, 48.18], [0.22, 3.66, 48.18], [2.87, 3.44, 47.79], [5.09, 1.46, 47.83], [2.23, 0.57, 47.81], [6.05, 8.94, 47.79], [1.91, 6.97, 47.83], [5.41, 6.07, 47.81], [0.22, 11.0, 46.24], [3.39, 5.49, 46.24], [3.93, 7.56, 44.68], [1.7, 9.52, 44.65], [4.56, 10.43, 44.66], [0.75, 2.05, 44.68], [4.88, 4.02, 44.65], [1.38, 4.92, 44.66], [3.39, 1.83, 44.29], [0.21, 7.33, 44.29], [3.39, 9.17, 43.83], [0.21, 3.66, 43.83], [0.21, 11.0, 42.35], [4.9, 8.75, 42.36], [2.99, 10.68, 42.35], [2.29, 8.06, 42.36], [3.39, 5.49, 42.35], [1.72, 3.25, 42.36], [6.17, 5.17, 42.35], [5.47, 2.55, 42.36], [3.4, 9.17, 40.88], [0.22, 3.66, 40.88], [3.39, 1.82, 40.42], [0.21, 7.33, 40.42], [1.71, 9.52, 40.05], [4.56, 10.43, 40.05], [3.93, 7.55, 40.03], [4.89, 4.01, 40.05], [1.38, 4.92, 40.05], [0.75, 2.04, 40.03], [0.22, 11.0, 38.47], [3.4, 5.49, 38.47], [5.09, 1.46, 36.88], [2.23, 0.56, 36.89], [2.87, 3.43, 36.92], [1.91, 6.96, 36.88], [5.41, 6.07, 36.89], [6.05, 8.94, 36.92], [3.4, 9.16, 36.52], [0.22, 3.66, 36.52], [3.39, 1.83, 36.08], [0.2, 7.34, 36.01], [0.22, 0.14, 34.62], [1.77, 2.28, 34.81], [3.8, 0.46, 34.5], [4.49, 2.97, 34.64], [3.31, 5.42, 34.81], [4.99, 7.65, 34.55], [0.63, 5.92, 34.49], [1.12, 8.53, 34.47], [3.23, 2.06, 33.15], [0.04, 7.34, 32.98], [3.11, 9.57, 32.68], [0.14, 3.45, 32.8], [2.63, 3.79, 32.77], [4.6, 1.99, 31.86], [1.89, 0.94, 32.47], [5.14, 8.3, 31.92], [1.53, 7.8, 31.89], [6.04, 5.76, 31.95], [3.3, 5.66, 31.12]], "largest_force_eV_per_A": 0.042}, "notes_on_the_results": {"warnings": ["The slab of GaN carries a field, by which its levels are put 0.50 eV lower at the interface than in its middle. The values are less sure for that.", "Alone, the slab of GaN has states deep in its gap, as a face that isn't fully reconstructed does. Its bare levels, the dipole and the work may therefore be far from a real surface's, and so may the line-up where the crystals hardly bond.", "The slab of Ba₄Ta₂O₉ carries a field, by which its levels are put 0.45 eV lower at the interface than in its middle. The values are less sure for that.", "In the slab of Ba₄Ta₂O₉, the elements' potentials have shifted from the bulk's by amounts that differ by 0.37 eV, and their mean places its edges.", "Ba₄Ta₂O₉'s bare levels, and so the dipole, are those of its partly filled plane, and may be far from a real surface's. So may the line-up, where the crystals hardly bond.", "The joined cell has next to no gap in r²SCAN, so the offsets depend on how the states there are filled."]}, "run_times": ["structure search with the learned potential PET-MAD and D3 (234 atoms): 786 s on 16 vCPUs (AMD EPYC).", "r²SCAN+rVV10 potentials and edges of a bulk crystal in our DFT code, 2 runs (2 to 30 atoms): 6 to 9 s each on 16 vCPUs (AMD EPYC).", "HSE06 band edges of a bulk crystal in our DFT code (2 atoms): 4 s on 16 vCPUs (AMD EPYC).", "HSE06 band edges of a bulk crystal in our DFT code (30 atoms): 21 s on 60 vCPUs (AMD EPYC).", "r²SCAN+rVV10 relaxation of a slab in our DFT code (234 atoms): 9,707 s on 16 vCPUs (Intel Xeon).", "r²SCAN+rVV10 relaxation of a slab in our DFT code, 5 runs (90 to 234 atoms): 213 to 1,993 s each on 16 vCPUs (Intel Xeon).", "r²SCAN+rVV10 single point of a slab in our DFT code, 5 runs (90 to 234 atoms): 47 to 1,049 s each on 16 vCPUs (AMD EPYC, Intel Xeon)."]}